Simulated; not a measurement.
{"material": "amorphous Si₇₄Sc₂₆ oxynitride with 27% N", "family": "silicate, aluminate and oxynitride glasses", "design": {"Al": 0, "Mg": 0, "Sr": 0, "La": 0, "Y": 0, "Sc": 26, "Ta": 0, "Ti": 0, "nitrogen": 27}, "nominal_atomic_percent": {"Si": 27.95, "Sc": 9.82, "O": 45.43, "N": 16.8}, "method": "One small cell of this glass, which a learned potential quenched from the melt. r²SCAN in the DFT code relaxed the atoms without spin, in a cell whose volume the potential had set, and HSE06 was run on the result. A gap lies between a cell's highest filled and lowest empty levels at Γ, so tail and defect states count. The formation energy is from the elements' crystals and O₂ and N₂ molecules, with no correction. The quench is many orders of magnitude faster than any real melt's, and the glass has no hydrogen or pores, so a deposited film may be denser or lighter. This composition may crystallise, unmix or lose nitrogen when it is really melted.", "check_against_measurements": "None of these values has been checked against measurements.", "atoms_in_the_cell": {"N": 14, "O": 37, "Sc": 8, "Si": 23}, "shows_crystalline_order": false, "formation_energy_ev_per_atom": -2.515, "r2scan_gap_ev": 3.364, "hse06_gap_ev": 4.53, "relaxation": {"converged": true, "steps": 13, "energy_change_ev": -0.205, "largest_force_left_ev_per_angstrom": 0.052}, "structure_from_the_learned_potential": {"cubic_cell_side_angstrom": 10.209, "positions_angstrom": {"N": [[2.056, 4.915, 3.637], [3.533, 4.372, 1.248], [3.484, 9.466, 0.844], [4.412, 0.57, 7.988], [9.635, 8.667, 1.338], [8.753, 5.82, 3.847], [9.881, 3.22, 4.506], [9.817, 2.904, 7.53], [6.162, 5.191, 0.117], [6.071, 1.691, 1.512], [8.793, 5.155, 8.94], [4.387, 3.104, 9.062], [9.024, 9.588, 8.852], [8.448, 1.133, 6.171]], "O": [[4.823, 8.489, 6.172], [1.049, 3.211, 2.058], [7.175, 1.165, 3.799], [8.08, 3.453, 2.452], [8.785, 5.046, 6.309], [2.763, 1.755, 0.713], [0.706, 7.613, 9.271], [6.427, 7.264, 2.204], [7.042, 3.908, 4.732], [2.267, 2.33, 4.265], [5.519, 2.808, 6.54], [4.501, 4.78, 5.072], [1.147, 10.083, 9.952], [0.82, 5.4, 7.753], [7.904, 2.984, 10.201], [6.743, 0.349, 9.36], [6.805, 8.469, 7.705], [2.582, 6.394, 5.928], [8.708, 5.604, 1.08], [2.79, 8.544, 7.798], [3.583, 5.616, 9.008], [3.663, 6.633, 3.263], [4.955, 2.446, 3.973], [1.162, 0.275, 2.297], [9.254, 9.894, 3.793], [3.134, 0.118, 5.699], [7.133, 9.191, 5.13], [0.832, 1.168, 5.983], [1.423, 3.91, 9.837], [2.958, 2.571, 6.801], [9.708, 7.462, 5.96], [4.93, 10.072, 3.236], [7.003, 6.788, 5.736], [7.138, 7.867, 10.088], [1.865, 6.485, 1.161], [4.578, 7.245, 0.565], [8.899, 1.091, 1.522]], "Sc": [[4.537, 8.399, 2.379], [2.891, 7.81, 9.795], [8.476, 7.162, 2.328], [2.437, 4.215, 8.102], [8.468, 1.362, 8.307], [1.168, 7.334, 7.003], [4.853, 0.949, 10.136], [0.253, 5.74, 10.082]], "Si": [[3.834, 9.539, 6.976], [6.125, 6.842, 0.634], [2.209, 3.277, 0.916], [7.826, 4.668, 10.174], [5.696, 1.262, 3.112], [7.425, 9.097, 9.037], [4.452, 2.204, 7.613], [7.692, 2.207, 1.474], [2.342, 1.503, 5.633], [8.589, 6.398, 5.447], [2.139, 0.24, 0.991], [8.054, 0.251, 4.802], [10.138, 8.969, 9.925], [8.447, 4.12, 3.9], [9.76, 2.19, 5.971], [9.548, 4.553, 7.617], [4.526, 4.579, 9.962], [6.42, 8.223, 6.18], [2.76, 5.614, 2.2], [1.197, 3.421, 3.679], [9.762, 10.105, 2.256], [5.533, 3.505, 5.052], [3.211, 5.677, 4.66]]}}, "structure_relaxed_by_dft": {"cubic_cell_side_angstrom": 10.209, "positions_angstrom": {"N": [[2.064, 4.904, 3.62], [3.528, 4.36, 1.229], [3.572, 9.527, 0.94], [4.412, 0.538, 8.016], [9.586, 8.667, 1.331], [8.692, 5.837, 3.903], [9.873, 3.199, 4.505], [9.78, 2.857, 7.505], [6.138, 5.225, 0.077], [6.043, 1.729, 1.568], [8.797, 5.12, 8.947], [4.408, 3.047, 9.101], [9.053, 9.67, 8.916], [8.442, 1.066, 6.137]], "O": [[4.856, 8.471, 6.216], [1.054, 3.212, 2.049], [7.195, 1.189, 3.801], [8.066, 3.489, 2.485], [8.832, 5.019, 6.302], [2.723, 1.743, 0.673], [0.635, 7.561, 9.237], [6.466, 7.364, 2.047], [7.05, 3.882, 4.8], [2.257, 2.326, 4.273], [5.547, 2.795, 6.6], [4.498, 4.762, 5.114], [1.328, 9.815, 9.995], [0.818, 5.351, 7.749], [7.866, 3.02, 0.032], [6.754, 0.415, 9.433], [6.985, 8.931, 7.5], [2.573, 6.403, 5.879], [8.682, 5.645, 1.064], [2.786, 8.531, 7.81], [3.593, 5.529, 8.957], [3.708, 6.599, 3.245], [4.95, 2.419, 4.051], [1.124, 0.316, 2.278], [9.264, 9.871, 3.778], [3.14, 0.095, 5.711], [7.116, 9.094, 4.913], [0.827, 1.133, 5.982], [1.419, 3.876, 9.817], [2.974, 2.538, 6.811], [9.729, 7.456, 5.996], [4.953, 10.059, 3.317], [7.042, 6.808, 5.934], [6.989, 7.864, 9.816], [1.866, 6.51, 1.166], [4.503, 7.254, 0.533], [8.875, 1.123, 1.554]], "Sc": [[4.6, 8.421, 2.412], [2.808, 7.956, 9.867], [8.475, 7.136, 2.358], [2.446, 4.187, 8.087], [8.433, 1.373, 8.239], [1.182, 7.296, 6.998], [4.887, 1.002, 10.163], [0.244, 5.703, 10.047]], "Si": [[3.842, 9.52, 6.997], [6.064, 6.894, 0.514], [2.209, 3.274, 0.903], [7.795, 4.684, 10.184], [5.697, 1.267, 3.162], [7.429, 9.201, 9.007], [4.455, 2.167, 7.635], [7.669, 2.236, 1.511], [2.335, 1.481, 5.642], [8.59, 6.4, 5.513], [2.175, 0.238, 1.048], [8.04, 0.205, 4.755], [10.129, 8.931, 9.931], [8.426, 4.129, 3.942], [9.743, 2.141, 5.946], [9.54, 4.502, 7.622], [4.527, 4.55, 9.946], [6.463, 8.295, 6.151], [2.77, 5.614, 2.181], [1.189, 3.413, 3.676], [9.726, 10.11, 2.239], [5.536, 3.487, 5.114], [3.227, 5.66, 4.638]]}}, "run_times": ["a learned potential's quench at 7 K/ps in LAMMPS, 4 melts to a run, 4 runs (400 to 402 atoms): 4,187 to 5,586 s each on 4 vCPUs (AMD EPYC).", "a learned potential's quench of 6 small cells in LAMMPS (82 atoms): 287 s on 4 vCPUs (AMD EPYC).", "r²SCAN relaxation, 6 runs (77 to 82 atoms): 43 to 112 s each on 16 vCPUs (Intel Xeon).", "r²SCAN single point, 6 runs (77 to 82 atoms): 7 to 16 s each on 16 vCPUs (Intel Xeon).", "HSE06 single point, 6 runs (77 to 82 atoms): 21 to 35 s each on 16 vCPUs (Intel Xeon)."]}